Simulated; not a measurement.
{"material": "I-42d MgGeAs₂(001) on I-42d AgAlS₂(101)", "family": "junctions of semiconductors and insulators", "design": {"substrate": "AgAlS2", "film": "MgGeAs2", "fit": 1}, "method": "One abrupt interface between two stoichiometric slabs in vacuum, at 0 K, with the film strained to the substrate. Indices are on the axes of each space group's standard setting. Each crystal was relaxed beforehand in r²SCAN+rVV10 in VASP. The learned potential PET-MAD ranked its faces and endings, and with D3 chose the arrangement, and but for magnetic metals and some other magnets set the film's thinning and inner displacements and each slab's far face, which DFT holds as they are. r²SCAN+rVV10 in our DFT code (PAW, 480 eV, dipole correction) relaxed up to 6 Å on each side of the interface, and the same atoms of each slab alone, for up to three pairs of endings. The values are those of the pair with the highest work of separation less the cost of its two cuts, which is the potential's less what the bare slabs gain in DFT. Band edges are those of the unstrained bulk crystals in HSE06, plus any spin–orbit shift from r²SCAN in VASP, lined up by the atoms' potentials in each slab's middle, and followed to the interface along any field there.", "check_against_measurements": {"summary": "The valence offsets were compared with published measurements on 103 pairs, whatever face was measured, and the conduction offsets on 40, many of them derived from measured gaps. They were 0.91 and 0.93 eV off (root mean square). Half of the valence offsets were within 0.38 eV, but 19 missed by over 1 eV, and the worst by 3.9 eV. Sorted afterwards, those with a face that is said to be made neutral by a partly filled plane, or with a warning of a field, did no better than predicting no change, and those with a gap of over 6 eV were about 1.2 eV off. The work and the dipole are unchecked. About a fifth of the library was added after this comparison: most of its magnets, ordered alloys and semimetals, every crystal of over 24 atoms, and those with Pr, Nd or a noble gas.", "properties": {"valence offset": {"bar": "missed, with a mean error in a change of 0.92 eV, against a bar of 0.35 and 1.76 for predicting no change", "least_change_taken_as_resolved": "0.95 eV"}, "conduction offset": {"bar": "missed, with a mean error in a change of 0.70 eV, against a bar of 0.35 and 1.42 for predicting no change", "least_change_taken_as_resolved": "0.95 eV"}}}, "known_limit": "Our DFT code often warns that a k-mesh, which is shifted off Γ, lacks the crystal's symmetry. For 107 bulk crystals with that warning, the HSE06 gaps were within 0.1 eV of VASP's. Its effect on the slabs is untested.", "warnings": ["Nothing tests how far the two crystals would react in time, or whether this interface could be grown. Other faces, endings or oxygen contents can give very different values."], "caution": "Some of these results are doubtful; see the notes after them.", "substrate": {"formula": "AgAlS2", "space_group": "I-42d", "lattice_lengths_A": [5.707, 5.707, 10.278], "face": "(101)", "cells_in_the_ending": 1, "outer_planes_before_relaxing": "Ag, S at 0.6 Å, Ag at 1.2 Å, S at 2.1 Å", "on_the_relaxed_bare_face": "each element's outermost atom lies at a depth of 0.0 Å for S, 0.4 Å for Ag and 2.0 Å for Al", "hse06_gap_eV": 3.19, "r2scan_rvv10_gap_without_spin_orbit_coupling_eV": 2.51, "spin_orbit_coupling_included": true, "bare_ionisation_energy_eV": 6.63, "bare_electron_affinity_eV": 3.44}, "film": {"formula": "MgGeAs2", "space_group": "I-42d", "lattice_lengths_A": [5.944, 5.944, 11.071], "face": "(001)", "cells_in_the_ending": 1, "outer_planes_before_relaxing": "As, MgGe at 1.4 Å, As₂ at 2.8 Å (the cut goes through a plane of As₂, and leaves it partly filled, with As)", "on_the_relaxed_bare_face": "each element's outermost atom lies at a depth of 0.0 Å for As, 0.9 Å for Mg and 1.5 Å for Ge", "note": "The lattice lengths are the unstrained crystal's, and the bare levels the strained film's.", "hse06_gap_eV": 1.51, "r2scan_rvv10_gap_without_spin_orbit_coupling_eV": 1.25, "spin_orbit_coupling_included": true, "bare_ionisation_energy_eV": 5.16, "bare_electron_affinity_eV": 3.65}, "fit": "2 cells of MgGeAs₂(001) on 2 of AgAlS₂(101), with [010] along [010], in 67.1 Å² and 128 atoms; the film is strained by −1.1% and −4.0% in the plane and +3.4% along its normal", "values": {"valence_offset_eV": 1.48, "conduction_offset_eV": -0.2, "work_of_separation_J_per_m2": 1.05, "shortest_distance_across_A": 2.32, "interface_dipole_eV": -0.0, "alignment": "straddling (type I), with the lower conduction edge in MgGeAs₂ and the higher valence edge in MgGeAs₂"}, "standard_errors": {}, "definitions": {"valence_offset_eV": "The film's valence edge less the substrate's.", "conduction_offset_eV": "The film's conduction edge less the substrate's.", "work_of_separation_J_per_m2": "The energy to part the interface into two relaxed slabs, with the film still strained.", "shortest_distance_across_A": "The shortest distance between an atom of the substrate and one of the film.", "interface_dipole_eV": "How far joining raises the film's levels against the substrate's, from where a common vacuum level puts them."}, "search": ["the learned potential PET-MAD, with D3's dispersion, relaxed 64 placings of 2 pairs of endings, and has a work of separation of 1.04 J/m² for this one", "AgAlS₂ ends, before relaxing and in one cell of its face, in Ag, S at 0.6 Å, Ag at 1.2 Å, S at 2.1 Å", "MgGeAs₂ ends, before relaxing and in one cell of its face, in As, MgGe at 1.4 Å, As₂ at 2.8 Å (the cut goes through a plane of As₂, and leaves it partly filled, with As)"], "other_endings": ["in the same DFT with AgAlS₂ ending in S, Al at 0.4 Å, S at 1.0 Å, Al at 1.7 Å, which ranks 0.06 J/m² behind: valence offset +1.20 eV, conduction offset −0.48 eV, dipole −0.62 eV and work of separation 0.98 J/m², with a bare ionisation energy of 6.98 eV for AgAlS₂ and As–Al nearest across (its joined cell's furthest atom, of As, moved 2.70 Å; less sure, for a rearranged joined cell and a rearranged bare slab)"], "bonding": "shortest distance across 2.32 Å (As–S, the film's atom first); contacts within 1.17 times their covalent radii and 0.7 Å of both atoms' shortest: As–S 1.5 per nm² at 2.32 Å, Ge–Ag 1.5 per nm² at 2.47 Å, Mg–S 3.0 per nm² at 2.47–2.82 Å, As–Ag 4.5 per nm² at 2.49–2.83 Å, Mg–Ag 3.0 per nm² at 3.00–3.15 Å", "structure": {"cell_A": [[5.708, 0.0, 0.0], [0.0, 11.756, 0.0], [0.0, 0.0, 56.0]], "symbols": "S Al S Al S Ag S Ag S Al S Al S Ag S Ag S Al S Al S Ag S Ag S Al S Al S Ag S Ag S Al S Al S Ag S Ag S Al S Al S Ag S Ag S Al S Al S Ag S Ag S Al S Al S Ag S Ag As Mg Ge As As Mg Ge As As Mg Ge As As Mg Ge As As Mg Ge As As Mg Ge As As Mg Ge As As Mg Ge As As Mg Ge As As Mg Ge As As Mg Ge As As Mg Ge As As Mg Ge As As Mg Ge As As Mg Ge As As Mg Ge As", "substrate_atoms": 64, "positions_from_the_learned_potential_A": [[4.21, 0.35, 6.85], [3.22, 1.97, 7.87], [4.09, 3.97, 7.65], [2.83, 5.67, 8.4], [1.32, 1.6, 8.92], [5.57, 3.59, 9.66], [1.69, 5.25, 10.33], [2.86, 1.19, 10.91], [4.28, 3.14, 11.8], [2.85, 4.83, 12.21], [1.18, 0.77, 12.83], [0.0, 2.58, 13.45], [1.43, 4.28, 13.86], [2.85, 0.34, 14.7], [4.53, 2.15, 15.32], [2.85, 3.97, 15.95], [1.43, 0.03, 16.79], [0.0, 1.72, 17.2], [1.18, 3.54, 17.82], [0.0, 5.35, 18.44], [4.28, 1.17, 18.85], [2.85, 3.11, 19.69], [4.53, 4.92, 20.31], [5.71, 0.86, 20.93], [1.44, 2.77, 21.82], [0.05, 4.54, 22.15], [4.0, 0.37, 22.78], [2.93, 2.25, 23.44], [4.3, 4.02, 23.78], [5.41, 11.59, 24.74], [2.43, 2.25, 25.64], [0.53, 3.97, 25.34], [1.36, 6.23, 6.85], [0.36, 7.85, 7.87], [1.23, 9.85, 7.65], [5.68, 11.55, 8.4], [4.17, 7.48, 8.92], [2.72, 9.46, 9.66], [4.54, 11.13, 10.33], [0.01, 7.07, 10.91], [1.43, 9.01, 11.8], [0.0, 10.71, 12.21], [4.03, 6.64, 12.83], [2.85, 8.46, 13.45], [4.28, 10.15, 13.86], [0.0, 6.21, 14.7], [1.68, 8.03, 15.32], [5.71, 9.85, 15.95], [4.28, 5.91, 16.79], [2.85, 7.6, 17.2], [4.03, 9.42, 17.82], [2.85, 11.23, 18.44], [1.43, 7.05, 18.85], [0.0, 8.99, 19.69], [1.68, 10.8, 20.31], [2.8, 6.71, 20.96], [4.27, 8.65, 21.74], [2.8, 10.3, 22.18], [1.21, 6.32, 22.92], [5.65, 8.14, 23.44], [1.4, 9.81, 23.86], [2.76, 5.85, 25.0], [4.42, 7.78, 25.28], [3.2, 9.8, 25.93], [2.82, 4.64, 49.15], [5.04, 5.3, 47.97], [2.55, 8.99, 47.48], [0.74, 4.01, 46.22], [3.79, 7.18, 46.46], [2.26, 5.68, 44.92], [5.06, 8.51, 44.82], [0.67, 7.07, 43.43], [3.75, 4.13, 43.43], [2.21, 8.54, 41.98], [5.06, 5.6, 42.01], [3.64, 6.93, 40.56], [0.78, 4.28, 40.57], [5.07, 8.54, 39.14], [2.21, 5.6, 39.13], [3.52, 4.14, 37.7], [0.9, 7.07, 37.7], [5.06, 5.6, 36.26], [2.21, 8.54, 36.28], [0.79, 3.99, 34.84], [3.63, 7.22, 34.84], [2.21, 5.6, 33.42], [5.06, 8.54, 33.41], [0.74, 7.11, 32.05], [3.76, 4.14, 31.97], [2.17, 8.62, 30.55], [5.12, 5.68, 30.68], [3.62, 6.92, 29.28], [0.57, 4.24, 29.05], [5.22, 8.09, 27.59], [2.91, 4.99, 28.06], [0.8, 5.76, 27.11], [2.82, 10.52, 49.15], [5.04, 11.17, 47.97], [2.55, 3.11, 47.48], [0.74, 9.89, 46.22], [3.79, 1.3, 46.46], [2.26, 11.56, 44.92], [5.06, 2.63, 44.82], [0.67, 1.2, 43.43], [3.75, 10.01, 43.43], [2.21, 2.66, 41.98], [5.06, 11.48, 42.01], [3.64, 1.05, 40.56], [0.78, 10.15, 40.57], [5.07, 2.67, 39.14], [2.21, 11.48, 39.13], [3.52, 10.01, 37.7], [0.9, 1.19, 37.7], [5.06, 11.48, 36.26], [2.21, 2.66, 36.28], [0.79, 9.87, 34.84], [3.63, 1.34, 34.84], [2.21, 11.48, 33.42], [5.06, 2.66, 33.41], [0.69, 1.22, 31.91], [3.77, 10.04, 31.98], [2.25, 2.69, 30.44], [5.06, 11.46, 30.5], [3.55, 0.95, 29.08], [0.65, 9.99, 29.03], [4.47, 2.8, 27.48], [2.21, 11.25, 27.68], [0.67, 1.1, 26.65]], "relaxed_positions_A": [[4.21, 0.35, 6.85], [3.22, 1.97, 7.87], [4.09, 3.97, 7.65], [2.83, 5.67, 8.4], [1.32, 1.6, 8.92], [5.57, 3.59, 9.66], [1.69, 5.25, 10.33], [2.86, 1.19, 10.91], [4.28, 3.14, 11.8], [2.85, 4.83, 12.21], [1.18, 0.77, 12.83], [0.0, 2.58, 13.45], [1.43, 4.28, 13.86], [2.85, 0.34, 14.7], [4.53, 2.15, 15.32], [2.85, 3.97, 15.95], [1.43, 0.03, 16.79], [0.0, 1.72, 17.2], [1.18, 3.54, 17.82], [0.0, 5.35, 18.44], [4.28, 1.17, 18.85], [2.85, 3.11, 19.69], [4.53, 4.92, 20.31], [5.7, 0.84, 20.94], [1.44, 2.76, 21.82], [0.06, 4.52, 22.15], [4.0, 0.35, 22.79], [2.93, 2.23, 23.44], [4.28, 4.02, 23.76], [5.42, 11.59, 24.74], [2.44, 2.26, 25.63], [0.49, 3.98, 25.36], [1.36, 6.23, 6.85], [0.36, 7.85, 7.87], [1.23, 9.85, 7.65], [5.68, 11.55, 8.4], [4.17, 7.48, 8.92], [2.72, 9.46, 9.66], [4.54, 11.13, 10.33], [0.01, 7.07, 10.91], [1.43, 9.01, 11.8], [0.0, 10.71, 12.21], [4.03, 6.64, 12.83], [2.85, 8.46, 13.45], [4.28, 10.15, 13.86], [0.0, 6.21, 14.7], [1.68, 8.03, 15.32], [5.71, 9.85, 15.95], [4.28, 5.91, 16.79], [2.85, 7.6, 17.2], [4.03, 9.42, 17.82], [2.85, 11.23, 18.44], [1.43, 7.05, 18.85], [0.0, 8.99, 19.69], [1.68, 10.8, 20.31], [2.79, 6.7, 20.98], [4.27, 8.63, 21.74], [2.81, 10.28, 22.19], [1.21, 6.3, 22.92], [5.65, 8.12, 23.45], [1.4, 9.79, 23.85], [2.76, 5.85, 25.04], [4.41, 7.8, 25.29], [3.17, 9.82, 25.94], [2.81, 4.65, 49.17], [5.03, 5.31, 48.0], [2.54, 9.0, 47.5], [0.73, 4.02, 46.24], [3.78, 7.19, 46.48], [2.25, 5.69, 44.94], [5.05, 8.52, 44.84], [0.66, 7.08, 43.45], [3.75, 4.14, 43.45], [2.2, 8.55, 42.01], [5.06, 5.61, 42.03], [3.64, 6.94, 40.59], [0.78, 4.29, 40.59], [5.06, 8.55, 39.17], [2.21, 5.61, 39.15], [3.52, 4.15, 37.73], [0.89, 7.08, 37.73], [5.06, 5.61, 36.28], [2.21, 8.55, 36.31], [0.78, 4.0, 34.86], [3.63, 7.23, 34.87], [2.21, 5.61, 33.44], [5.06, 8.55, 33.43], [0.74, 7.13, 32.08], [3.76, 4.16, 31.99], [2.17, 8.62, 30.57], [5.12, 5.7, 30.7], [3.61, 6.92, 29.28], [0.57, 4.24, 29.06], [5.23, 8.1, 27.6], [2.92, 4.96, 28.1], [0.83, 5.77, 27.11], [2.81, 10.53, 49.17], [5.03, 11.18, 48.0], [2.54, 3.12, 47.5], [0.73, 9.9, 46.24], [3.78, 1.31, 46.48], [2.25, 11.57, 44.94], [5.05, 2.64, 44.84], [0.66, 1.21, 43.45], [3.75, 10.02, 43.45], [2.2, 2.67, 42.01], [5.06, 11.49, 42.03], [3.64, 1.06, 40.59], [0.78, 10.16, 40.59], [5.06, 2.68, 39.17], [2.21, 11.49, 39.15], [3.52, 10.02, 37.73], [0.89, 1.2, 37.73], [5.06, 11.49, 36.28], [2.21, 2.67, 36.31], [0.78, 9.88, 34.86], [3.63, 1.35, 34.87], [2.21, 11.49, 33.44], [5.06, 2.67, 33.43], [0.68, 1.22, 31.93], [3.76, 10.04, 32.01], [2.25, 2.69, 30.47], [5.06, 11.46, 30.52], [3.54, 0.95, 29.11], [0.64, 10.0, 29.04], [4.48, 2.78, 27.51], [2.2, 11.25, 27.7], [0.68, 1.12, 26.64]], "largest_force_eV_per_A": 0.031}, "notes_on_the_results": {"warnings": ["MgGeAs₂'s bare levels, and so the dipole, are those of its partly filled plane, and may be far from a real surface's. So may the line-up, where the crystals hardly bond.", "The joined cell has rearranged, moving an atom of As in MgGeAs₂ by 1.6 Å, and another search could end elsewhere.", "Alone, the slab of MgGeAs₂ has rearranged, moving an atom of As by 1.8 Å, much as in the joined cell. Its bare levels are that slab's, and the work is measured against it."]}, "run_times": ["structure search with the learned potential PET-MAD and D3 (128 atoms): 337 s on 16 vCPUs (AMD EPYC).", "r²SCAN+rVV10 potentials and edges of a bulk crystal in our DFT code, 2 runs (8 atoms): 5 to 6 s each on 16 vCPUs (AMD EPYC).", "HSE06 band edges of a bulk crystal in our DFT code, 2 runs (8 atoms): 9 to 21 s each on 16 vCPUs (AMD EPYC).", "r²SCAN+rVV10 relaxation of a slab in our DFT code, 5 runs (64 to 128 atoms): 41 to 345 s each on 16 vCPUs (AMD EPYC, Intel Xeon).", "r²SCAN+rVV10 single point of a slab in our DFT code, 5 runs (64 to 128 atoms): 21 to 221 s each on 16 vCPUs (AMD EPYC, Intel Xeon)."]}